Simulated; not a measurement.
{"formula": "TeAt", "space_group": "C2/m", "property": "electric field gradients and quadrupole couplings", "method": {"name": "r²SCAN+rVV10", "program": "dft", "known_error": "In our tests on 74 crystals, 83 quadrupole couplings of various elements lay typically 10% from the measured ones, and within 25% four times in five, though small ones can be far off."}, "notes": ["The gradients are for atoms at rest. Vzz is the tensor's principal value of largest size. A site's number counts its element's sites in the structure's order.", "Spin–orbit coupling is left out, which can move the gradients at and beside Te and At. In our tests it moved some heavy elements' by next to nothing, and Bi's in Bi₂Se₃ by over half.", "We haven't compared a gradient at At1 and At2 with measurement, so the known error doesn't cover it.", "The remaining notes are on the crystal's structure and ground state.", "Nearly all the compounds of At from which the hull is built are copies of like elements' compounds, so a missing competing phase is likelier than usual.", "Spin–orbit coupling, left out unless a result names it, is strong in At. In our r²SCAN tests it raised four astatides' formation energies by 0.2 eV per At atom, lowered KAtF₄'s by as much, and narrowed the astatides' gaps by up to 0.9 eV.", "The ground state's two gaps alone don't show whether spin–orbit coupling has inverted the bands.", "Without spin–orbit coupling, a narrow gap in r²SCAN+rVV10 of a compound of Sb, Te, Hg or Tl can be too wide as well as too narrow.", "With spin–orbit coupling a gap in r²SCAN+rVV10 is usually too narrow, unless the bands are inverted, so it needn't be nearer the real one than the gap without."], "values": {"sites": {"Te1": {"Vzz_1e21_V_per_m2": 29.0, "asymmetry": 0.64}, "Te2": {"Vzz_1e21_V_per_m2": -96.1, "asymmetry": 0.03}, "At1": {"Vzz_1e21_V_per_m2": 239, "asymmetry": 0.0, "Vzz_axis": "towards a neighbouring Te"}, "At2": {"Vzz_1e21_V_per_m2": -60.4, "asymmetry": 0.76, "Vzz_axis": "at 86° to its shortest bond (to Te)"}}}, "structure": {"cell": {"a": 15.919, "b": 4.245, "c": 12.379, "beta": 129.22}, "sites": [["Te", "4i", 0.0788, 0, 0.3348], ["Te", "4i", 0.3041, 0, 0.6836], ["At", "4i", 0.1124, 0, 0.9538], ["At", "4i", 0.3443, 0, 0.3105]], "relaxed_in": "r²SCAN+rVV10", "starting_structure": "a guess, made by putting other elements into another crystal's structure, with its cell estimated from like compounds, by learned potentials and a fit to DFT's volumes"}, "ground_state": {"method": "r²SCAN+rVV10", "program": "dft", "energy_above_hull_meV_per_atom": 0, "magnetic_order": "none"}, "notes_on_the_results": {"notes": ["By Löwdin's projections, At1's p orbital along the axis of Vzz holds 1.18 electrons, and the two across it 1.94 each on average; At2's p orbital along the axis of Vzz holds 1.85 electrons, and the two across it 1.65 each on average. These counts move charge from anions to cations, so they compare only between sites with like neighbours, and to about 0.03 electron. In our tests such counts followed large changes of a gradient, but not always those of about 10%."]}, "run_times": {"this_property": ["r²SCAN+rVV10 single point with electric field gradients (8 atoms, 120 k-points): 42 s on 4 vCPUs (Intel Xeon).", "r²SCAN+rVV10 single point (8 atoms, 120 k-points): 61 s on 4 vCPUs (Intel Xeon).", "Together these used 6.9 vCPU-minutes."]}}